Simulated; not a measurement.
{"reaction": "NbH2Cl3 + H2 → NbH3Cl2 + HCl", "what": "Hydrogenolysis in the gas: one H of H2 takes the place of Cl on Nb, and that leaves with the other.", "about": "One reaction of two uncharged molecules in the gas. The first is a precursor for atomic layer or chemical vapour deposition, a fragment of one or the product of its earlier exchanges, and the other a co-reactant, etchant, by-product or radical that it may meet. Such reactions run where doses overlap, and are only analogues of those on a surface. The reaction was listed by rule, so the same pair may react faster in another way, and its molecules may never have been made. Each is taken as a monomer, though some, such as BH3 and many of Al's, dimerise. Formulas show which atoms are joined, and no multiple bonds.", "method": {"program": "PySCF 2.15.1, in Gaussian basis sets with density fitting. Elements beyond Kr have scalar-relativistic core potentials, and lighter ones no relativity.", "search": "The learned potential OrbMol-v2 searched each molecule's shapes, conformers and spins. It sought the path from random guesses with the bonds half made, and by drawing the free molecules together, and followed each saddle down on both sides. Isomers of one complex are taken to interconvert freely.", "structures": "The lowest few forms of each molecule and the lowest path's saddles were relaxed in ωB97X-D3(BJ), in def2-TZVP with def2-SVP on C and H. So were that path's intermediates, and the reactants' complex and the deepest one where the potential binds them by over 34 kJ/mol, in one whole spin. That functional also gave the harmonic vibrations (by finite differences), the dipoles, the Mayer bond orders and the Hirshfeld charges, whose free atoms are spherical, spin-restricted Hartree–Fock ones.", "energies": "Single points on those structures in def2-TZVPD, with no counterpoise correction. ωB97M-V is the main method, and each molecule has the spin that is lowest in it. Open shells are unrestricted, and so is a singlet saddle, pair's complex or molecule with a partly filled d shell, where ωB97X-D3(BJ) finds that lower. Those states were tested for stability only in that functional, from which the others start. The d⁰ molecules of Cr, Ru and Os were tested too, unless a doubt says otherwise, but are taken as open shells only where all four functionals prefer that by 8 kJ/mol or more, since exact exchange favours it. Other singlet molecules are restricted and untested. r²SCAN has no exact exchange, and usually puts barriers too low. Spin–orbit coupling is left out, but for the levels of free O, OH and halogen atoms, which are from separate first-order PBE0 runs in our DFT code.", "CCSD(T)": "On restricted Hartree–Fock orbitals with a frozen core, in def2-TZVPP, plus MP2's change on going to def2-QZVPP. It isn't extrapolated to a complete basis. Transition metals' outer s and p shells, and the d shells of Ga to Br and In to I, are correlated in these valence bases with no counterpoise correction, which overbinds their saddles and complexes (by up to 26 kJ/mol, or 39%, in a few tests in MP2).", "thermal_terms": "Ideal gases at 1 bar, of rigid rotors with unscaled harmonic vibrations, each in one conformer. The entropy of modes under about 100 cm⁻¹ is damped by Grimme's formula. All the methods share these terms.", "rates": "Transition-state theory from the free reactants over each saddle, with Eckart's tunnelling. That is in series with their meeting, as hard spheres 5 Å across, and with the products' parting, by detailed balance with such a meeting (or for a single product, with its falling apart at kT/h). They're forward rates, in the limit of high pressure, with any complex in a steady state. An error of 10 kJ/mol changes one eightfold at 300 °C. The shared entropies' error can be tenfold too, and isn't in the spread."}, "known_errors": ["Against measurements on small molecules, ωB97M-V missed three of our five marks. Its reaction enthalpies are off by 7 kJ/mol on average (8%) in 27 cases with no transition metal, which passed, and by 20 (24%) in 14 with one, which missed. Its 16 rates of abstraction are off threefold on average, which passed. Its 12 other rates are off twentyfold, and their changes between like cases by 106%, which missed. The worst are its only two of transition metals: Ti(NMe2)4 with NH3 is ten million times too slow, for no known reason, and Fe(CO)4 with H2, which changes spin, 20,000 times too fast. Its 20 activation energies are off by 7 kJ/mol (42%), which missed. In that order CCSD(T), which lacks that Ti case, is off by 6%, 16%, elevenfold, eightfold and 21%. Four more cases have no calculated rate. Nearly all the rates are of silanes and germanes, and none is of Mo, W, Ru, Rh or Ir, nor of an exchange between centres, a silylation, an addition to an oxo or a transfer of O.", "In 47 random cases with a rate, most of them small, a separate search from other random starts gave one over ten times higher in 1 (2%), by 300,000 times, and over ten times lower in 2.", "DFT refines only the potential's lowest saddle for a stage, unless that fails. "], "molecules": {"NbH2Cl3": {"spin": "singlet", "reacting_bonds": ["Nb–Cl 2.30 Å, order 1.08"], "charges_e": ["Nb +0.67"], "dipole_D": 1.11, "symmetry_number": 1}, "H2": {"spin": "singlet", "reacting_bonds": ["H–H 0.76 Å, order 1.00"], "dipole_D": 0.0, "symmetry_number": 2}, "NbH3Cl2": {"spin": "singlet", "reacting_bonds": ["Nb–H 1.70 Å, order 0.94"], "charges_e": ["Nb +0.62"], "dipole_D": 0.76, "symmetry_number": 2}, "HCl": {"spin": "singlet", "reacting_bonds": ["H–Cl 1.28 Å, order 0.99"], "dipole_D": 1.26, "symmetry_number": 1}}, "reaction_enthalpy_at_298_K_kJ_mol": {"ωB97M-V": 110.9, "PW6B95-D3(BJ)": 122.3, "PBE0-D3(BJ)": 117.6, "r²SCAN-D4": 131.4, "CCSD(T)": 115.1, "range": "20.5 kJ/mol, 17% of their mean size", "signs": "agree"}, "of_which_zero_point_kJ_mol": 6.3, "reaction_entropy_at_298_K_J_mol_K": 16.6, "ωB97M-V_reaction_free_energy_at_1_bar_kJ_mol": {"100 °C": 104.4, "200 °C": 102.5, "300 °C": 100.8, "400 °C": 99.1}, "paths": [{"whole_spin": "singlet", "tries": 192, "path": "The lowest found. A lower one may exist.", "stages": [{"saddle_between": "the reactants' complex and the products' complex, by descents in DFT", "imaginary_mode_cm-1": "236i", "enthalpy_over_the_free_reactants_at_298_K_kJ_mol": {"ωB97M-V": 116.0, "PW6B95-D3(BJ)": 119.6, "PBE0-D3(BJ)": 109.7, "r²SCAN-D4": 115.5, "CCSD(T)": 116.6, "range": "9.9 kJ/mol, 9% of their mean size", "signs": "agree"}, "of_which_zero_point_kJ_mol": 10.3, "entropy_at_298_K_J_mol_K": -124.6, "parting": ["Nb–Cl 2.74 Å, order 0.42", "H–H 1.30 Å, order 0.13"], "forming": ["Nb–H 1.77 Å, order 0.79", "H–Cl 1.37 Å, order 0.72"], "other_bonds_between_the_two": ["Nb–H 2.25 Å, order 0.14"], "charge_on_the_first_reactants_atoms_e": -0.01, "structure_Å": "Nb 0.00 0.00 0.00; Cl -1.25 1.90 -0.25; Cl -2.40 -1.11 -0.70; Cl 2.10 0.45 0.59; H -0.42 -0.86 1.42; H 0.38 -0.73 -1.51; H -1.26 -1.81 -0.43; H -0.01 -1.77 -0.09"}]}], "rates": {"°C": [100, 200, 300, 400], "log10_rate_constant_cm3_per_molecule_and_s": {"ωB97M-V": [-29.1, -25.6, -23.2, -21.6], "PW6B95-D3(BJ)": [-29.6, -26.0, -23.5, -21.8], "PBE0-D3(BJ)": [-28.3, -24.9, -22.6, -21.1], "r²SCAN-D4": [-29.1, -25.5, -23.2, -21.5], "CCSD(T)": [-29.2, -25.6, -23.3, -21.6], "range": [1.3, 1.1, 0.9, 0.7]}, "ωB97M-V_log10_chance_per_collision": [-20.3, -16.8, -14.5, -12.9], "ωB97M-V_limited_at_300_°C_by": "a saddle", "ωB97M-V_tunnelling_factor_at_the_highest_saddle": [1.0, 1.0, 1.0, 1.0]}, "run_times": ["search over shapes, conformers and spins, with the learned potential OrbMol-v2, 4 runs (2 to 6 atoms): 10 to 40 s each on 4 vCPUs (AMD EPYC, Intel Xeon).", "ωB97X-D3(BJ) relaxations and vibrations, and single points in four functionals, in PySCF, 3 runs (6 atoms): 110 to 297 s each on 8 vCPUs (AMD EPYC).", "search for forms with the ligands in other places, with the learned potential OrbMol-v2, 2 runs (6 atoms): 25 s each on 4 vCPUs (AMD EPYC).", "ωB97X-D3(BJ) relaxations and vibrations, and single points in four functionals, in PySCF, 3 runs (2 to 6 atoms): 8 to 125 s each on 4 vCPUs (AMD EPYC).", "search for a reaction's path, with the learned potential OrbMol-v2, 2 runs (8 atoms): 142 to 229 s each on 16 vCPUs (AMD EPYC).", "ωB97X-D3(BJ) saddle search and vibrations, and single points in four functionals, in PySCF (8 atoms): 682 s on 8 vCPUs (AMD EPYC).", "CCSD(T) in a triple-zeta basis, and MP2 in that and a quadruple-zeta one, in PySCF, 3 runs (6 to 8 atoms): 133 to 765 s each on 8 vCPUs (AMD EPYC).", "CCSD(T) in a triple-zeta basis, and MP2 in that and a quadruple-zeta one, in PySCF, 2 runs (2 atoms): 4 s each on 4 vCPUs (AMD EPYC)."]}